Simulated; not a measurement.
{"formula": "Fr2NaAcI6", "space_group": "Fm-3m", "property": "orbital make-up of the electronic states", "method": {"name": "r²SCAN+rVV10, with Löwdin's projections of the states", "program": "our DFT code", "known_error": "In our tests on 61 crystals, our DFT code and VASP agreed within 0.05 eV on a centre and 1 point on a share nine times in ten, but another choice of orbitals often changes a share by 10 to 60% of itself, and typically moves a centre by 0.1 eV, or by 0.3 for an early metal's d and 0.7 for a metal's p."}, "notes": ["Our DFT code projects the states on free atoms' orbitals, made orthogonal by Löwdin's method, and our own script averages over energy, so counts and shares are approximate.", "A shell's centre is the mean energy of the middle 80% of its filled states, over all its element's atoms, and its marks are the means around their 10% and 90% points. Its count includes its share of the bonds, so a formally empty shell has one too.", "Energies are from the valence-band top, and states are counted down to −12 eV, or −17 for Ac 6d and I 5p. A shell may have gaps between its marks, so its centre is a mean and needn't be a level. Weight in a distant band can pull a mark far out, and the centre too.", "The shares of the highest filled and the lowest empty state are means over any states that are degenerate with them. Those within 0.3 eV can differ, since a flatter band nearby can outweigh that state.", "The rest of the states lies in shells that aren't named, such as most elements' outer s, or in no orbital, as between the atoms. At the lowest empty state it is so large that the named shells are a poor description. Most metals' empty p shells aren't projected on, so their neighbours' counts and shares take in part of that weight.", "The d shell of Ac is wide enough to take in part of the neighbours' states, so its weight in the filled states can be too high.", "The f shell of Ac is empty in the free atom, so its count is mixed in from other states, and its weight in the filled states depends much on the projection.", "These states are calculated without spin–orbit coupling, which would split I 5p.", "The remaining notes are on the crystal's structure and ground state.", "Nearly all the compounds of Fr from which the hull is built are copies of like elements' compounds, so a missing competing phase is likelier than usual.", "The gap of a halide in r²SCAN+rVV10 is typically 25 to 35% too narrow, by our tests.", "With spin–orbit coupling a gap in r²SCAN+rVV10 is usually too narrow, so it needn't be nearer the real one than the gap without."], "values": {"filled_shells": {"Ac 6d": {"electrons_per_atom": 1.9, "centre_eV": null, "lower_mark_eV": null, "upper_mark_eV": -0.9}, "Ac 5f": {"electrons_per_atom": 0.5, "centre_eV": -1.47, "lower_mark_eV": -9.6, "upper_mark_eV": -0.3}, "I 5p": {"electrons_per_atom": 5.5, "centre_eV": -0.99, "lower_mark_eV": -1.9, "upper_mark_eV": -0.3}}, "shares_within_0.3_eV_of_the_valence_band_top_percent": {"I 5p": 98, "Ac 5f": 1, "the rest": 1}, "shares_within_0.3_eV_of_the_conduction_band_bottom_percent": {"Ac 6d": 71, "I 5p": 9, "the rest": 20}, "shares_of_the_highest_filled_state_percent": {"I 5p": 100}, "shares_of_the_lowest_empty_state_percent": {"the rest": 100}}, "structure": {"cell": {"a": 12.542}, "sites": [["Fr", "8c", 0.25, 0.25, 0.25], ["Na", "4a", 0, 0, 0], ["Ac", "4b", 0.5, 0.5, 0.5], ["I", "24e", 0.2442, 0, 0]], "relaxed_in": "r²SCAN+rVV10", "starting_structure": "a guess, made by putting other elements into another crystal's structure, with its cell estimated from like compounds, by learned potentials and a fit to DFT's volumes"}, "ground_state": {"method": "r²SCAN+rVV10", "program": "our DFT code", "energy_above_hull_meV_per_atom": 48, "magnetic_order": "none"}, "notes_on_the_results": {"notes": ["Part of Ac 6d lies far down, among the s bands, which pull its lower mark down to −11.2 eV, and can pull its centre too, which comes out at −2.75 eV, so neither is given as a value."]}, "run_times": {"this_property": ["Our DFT code, r²SCAN+rVV10 single point with density of states (10 atoms, 4×4×4 k-mesh, 8×8×8 k-mesh for the density of states): 32 s on 16 vCPUs (Intel Xeon)."]}}